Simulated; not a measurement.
{"formula": "KS2", "space_group": "I-42d", "property": "orbital make-up of the electronic states", "method": {"name": "r²SCAN+rVV10, with Löwdin's projections of the states", "program": "our DFT code", "known_error": "In our tests on 61 crystals, our DFT code and VASP agreed within 0.05 eV on a centre and 1 point on a share nine times in ten, but another choice of orbitals often changes a share by 10 to 60% of itself, and typically moves a centre by 0.1 eV, or by 0.3 for an early metal's d and 0.7 for a metal's p."}, "notes": ["Our DFT code projects the states on free atoms' orbitals, made orthogonal by Löwdin's method, and our own script averages over energy, so counts and shares are approximate.", "A shell's centre is the mean energy of the middle 80% of its filled states, over all its element's atoms, and its marks are the means around their 10% and 90% points. Its count includes its share of the bonds, so a formally empty shell has one too.", "Energies are from the valence-band top, and states are counted down to −17 eV. A shell may have gaps between its marks, so its centre is a mean and needn't be a level. Weight in a distant band can pull a mark far out, and the centre too.", "The shares of the highest filled and the lowest empty state are means over any states that are degenerate with them. Those within 0.3 eV can differ, since a flatter band nearby can outweigh that state.", "The rest of the states lies in shells that aren't named, such as most elements' outer s, or in no orbital, as between the atoms. Most metals' empty p shells aren't projected on, so their neighbours' counts and shares take in part of that weight.", "The remaining notes are on the crystal's structure and ground state.", "The gap in r²SCAN+rVV10 is typically 20 to 30% too narrow, by our tests."], "structure": {"cell": {"a": 10.36, "c": 12.43}, "sites": [["K", "8c", 0, 0, 0.1685], ["K", "8d", 0.2943, 0.25, 0.125], ["S", "16e", 0.0543, 0.2456, 0.2974], ["S", "16e", 0.1113, 0.6516, 0.6406]], "relaxed_in": "r²SCAN+rVV10", "starting_structure": "a guess, made by putting other elements into another crystal's structure, and relaxing or resizing it with learned potentials"}, "values": {"filled_shells": {"K 3p": {"electrons_per_atom": 6.0, "centre_eV": -13.07, "lower_mark_eV": -13.2, "upper_mark_eV": -12.9}, "S 3p": {"electrons_per_atom": 4.5, "centre_eV": -2.7, "lower_mark_eV": -7.6, "upper_mark_eV": -0.2}}, "shares_within_0.3_eV_of_the_valence_band_top_percent": {"S 3p": 95, "the rest": 5}, "shares_within_0.3_eV_of_the_conduction_band_bottom_percent": {"S 3p": 77, "the rest": 23}, "shares_of_the_highest_filled_state_percent": {"S 3p": 96, "the rest": 4}, "shares_of_the_lowest_empty_state_percent": {"S 3p": 77, "the rest": 23}}, "ground_state": {"method": "r²SCAN+rVV10", "program": "our DFT code", "energy_above_hull_meV_per_atom": 9, "magnetic_order": "none"}, "notes_on_the_results": {"notes": ["The highest energy at which K 3p holds most of the states is −12.78 eV, and the next band begins 1.15 eV above that."]}, "run_times": {"this_property": ["Our DFT code, r²SCAN+rVV10 single point with density of states (24 atoms, 4×4×4 k-mesh, 8×8×8 k-mesh for the density of states): 2.5 min on 16 vCPUs (Intel Xeon)."]}}